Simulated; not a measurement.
{"formula": "Sr4Hf3SnO12", "space_group": "P-1", "property": "elastic stiffness", "method": {"name": "r²SCAN, from the stresses under strains of about 1% with the atoms relaxed, at 0 K", "program": "dft", "known_error": "In our tests of r²SCAN on semiconductors and insulators without moments, the bulk modulus was typically 6% from the measured one (167 crystals), and the shear modulus 4%, mostly too high (57)."}, "notes": ["The constants are the independent ones, in Voigt's notation, with x along a and y in the plane of a and b.", "The first three moduli are a polycrystal's, as Hill's means of Reuss's and Voigt's bounds, and they give the sound speeds and the Debye temperature. The hydrostatic bulk modulus is a single crystal's, in the limit of zero pressure. The minimum conductivity is Cahill's estimate of what vibrations alone would carry in the same solid fully disordered, at high temperature, and isn't the crystal's.", "An elastically stable crystal can still have unstable vibrations.", "The values leave out spin–orbit coupling.", "The remaining notes are on the crystal's structure and ground state.", "The gap in r²SCAN is typically 20 to 30% too narrow, by our tests."], "values": {"bulk_modulus_GPa": 167, "shear_modulus_GPa": 94.0, "young_modulus_GPa": 237, "poisson_ratio": 0.26, "elastically_stable": true, "elastic_constants_GPa": {"C11": 283, "C12": 115, "C13": 107, "C22": 284, "C23": 93.7, "C33": 301, "C44": 98.0, "C55": 92.9, "C66": 96.3, "C14": -0.4, "C15": 0.0, "C16": -0.1, "C24": 1.7, "C25": -0.1, "C26": 0.3, "C34": 2.0, "C35": 0.0, "C36": -1.1, "C45": 0.0, "C46": -0.4, "C56": 0.5}, "density_g_per_cm3": 7.33, "hydrostatic_bulk_modulus_GPa": 167, "bulk_modulus_bounds_GPa": [167, 167], "shear_modulus_bounds_GPa": [93.8, 94.2], "universal_anisotropy_index": 0.02, "bulk_over_shear_modulus": 1.77, "young_moduli_along_x_y_z_GPa": [219, 228, 249], "linear_compressibilities_along_x_y_z_per_TPa": [1.94, 2.08, 1.98], "longitudinal_sound_speed_km_per_s": 6.31, "transverse_sound_speed_km_per_s": 3.58, "mean_sound_speed_km_per_s": 3.98, "debye_temperature_K": 497, "minimum_lattice_thermal_conductivity_W_per_m_K": 1.3}, "structure": {"cell": {"a": 5.757, "b": 5.779, "c": 8.146, "alpha": 90.03, "beta": 90.02, "gamma": 90.03}, "sites": [["Sr", "2i", 0.0061, 0.5249, 0.2511], ["Sr", "2i", 0.4955, 0.0256, 0.2514], ["Hf", "1a", 0, 0, 0], ["Hf", "1b", 0, 0, 0.5], ["Hf", "1e", 0.5, 0.5, 0], ["Sn", "1h", 0.5, 0.5, 0.5], ["O", "2i", 0.0668, 0.0145, 0.7498], ["O", "2i", 0.215, 0.285, 0.035], ["O", "2i", 0.2227, 0.2787, 0.4638], ["O", "2i", 0.2792, 0.7775, 0.4647], ["O", "2i", 0.2851, 0.7848, 0.0346], ["O", "2i", 0.4323, 0.5134, 0.749]], "relaxed_in": "r²SCAN", "starting_structure": "a guess, made by putting other elements into another crystal's structure, and relaxing or resizing it with learned potentials"}, "ground_state": {"method": "r²SCAN", "program": "dft", "energy_above_hull_meV_per_atom": 0, "magnetic_order": "none"}, "run_times": {"this_property": ["r²SCAN relaxation in a fixed cell for the elastic constants, 13 runs (20 atoms, 64 k-points): from 16 s (2 steps) to 25 s (4 steps) on 16 vCPUs (AMD EPYC), summing to 4.7 min."]}}